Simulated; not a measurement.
{"material": "C2/m NbSb₂(20-1) on Fm-3m SrO(100)", "family": "metals on semiconductors and insulators", "design": {"substrate": "SrO", "film": "NbSb2", "fit": 1}, "method": "One abrupt interface between two stoichiometric slabs in vacuum, at 0 K, with the film strained to the substrate. Indices are on the axes of each space group's standard setting. Each crystal was relaxed beforehand in r²SCAN+rVV10 in VASP. The learned potential PET-MAD ranked its faces and endings, and with D3 chose the arrangement, and but for magnetic metals and some other magnets set the film's thinning and inner displacements and each slab's far face, which DFT holds as they are. r²SCAN+rVV10 in our DFT code (PAW, 480 eV, dipole correction) relaxed up to 6 Å on each side of the interface, and the same atoms of each slab alone, for up to three pairs of endings. The values are those of the pair with the highest work of separation less the cost of its two cuts, which is the potential's less what the bare slabs gain in DFT. Band edges are those of the unstrained bulk crystals in HSE06, plus any spin–orbit shift from r²SCAN in VASP, lined up by the atoms' potentials in each slab's middle, and followed to the interface along any field there.", "check_against_measurements": {"summary": "The barriers were compared with published measurements on 249 pairs, whatever face was measured and with a pair's two barriers related by its measured gap, and were 0.45 eV off for electrons and 0.53 for holes (root mean square), with the largest misses on wide gaps. Their differences between two substrates under one metal beat predicting none, though for electrons only narrowly without the gaps of over 5 eV, but those between two metals on one substrate didn't: they were 0.44 eV off against 0.38, though 70% of those measured at 0.2 eV or more had the right sign. The works were compared with those of 62 pairs, mostly from liquid drops on ceramics or glass and then raised by 28% (the median by which the solid metals' calculated surface energies exceed their liquids' measured surface tensions), and were 0.76 J/m² too high on average, most of all on nitrides, SiC and diamond, and their differences were worse than predicting none (1.04 against 0.54 J/m²). The dipole is unchecked. Where two metals' barriers were calculated to differ by 0.65 eV or more, the measured difference was typically a third of that, so a ranking of metals is the calculation's, and may not hold in real contacts. The 25 electron barriers that were calculated at 0.6 eV or less, with 1.5 eV or more for holes, were 0.5 eV too low on average. About a fifth of the library was added after this comparison: most of its magnets, ordered alloys and semimetals, every crystal of over 24 atoms, and those with Pr, Nd or a noble gas. Eleven electron barriers with those metals, seven of them Cr's, were then 0.77 eV off, or 0.43 without Cr on BN, which was 2.2 eV too low. Three more were stopped unfinished.", "properties": {"electron barrier": {"bar": "missed, with an error in a change of substrate of 0.63 eV, against a bar of 0.40 and 1.31 for predicting no change", "least_change_taken_as_resolved": "0.65 eV"}, "hole barrier": {"bar": "missed, with an error in a change of substrate of 0.80 eV, against a bar of 0.40 and 1.71 for predicting no change", "least_change_taken_as_resolved": "0.8 eV"}}, "failed": {"a barrier's change between two metals on one substrate": "an error of 0.44 eV, against a bar of 0.40 and 0.38 for predicting no change", "work of separation": "an error in a change of 1.04 J/m², against a bar of 0.45 and 0.54 for predicting no change"}}, "known_limit": "Against measurements of liquid metals on crystals with a gap, this method's works of separation did worse than predicting no change. They are those of ideal, clean faces, and can be many times the measured ones, above all on diamond, SiC and nitrides. Our DFT code often warns that a k-mesh, which is shifted off Γ, lacks the crystal's symmetry. For 107 bulk crystals with that warning, the HSE06 gaps were within 0.1 eV of VASP's. Its effect on the slabs is untested.", "warnings": ["Nothing tests whether the two crystals would react, or whether this interface could be grown. Other faces, endings or oxygen contents can give very different values."], "caution": "Some of these results are doubtful; see the notes after them.", "substrate": {"formula": "SrO", "space_group": "Fm-3m", "lattice_lengths_A": [5.149, 5.149, 5.149], "face": "(100)", "cells_in_the_ending": 1, "outer_planes_before_relaxing": "SrO, SrO at 2.6 Å", "hse06_gap_eV": 4.77, "r2scan_rvv10_gap_without_spin_orbit_coupling_eV": 3.75, "spin_orbit_coupling_included": true, "bare_ionisation_energy_eV": 4.81, "bare_electron_affinity_eV": 0.04}, "film": {"formula": "NbSb2", "space_group": "C2/m", "lattice_lengths_A": [10.262, 3.658, 8.371], "face": "(20-1)", "cells_in_the_ending": 1, "outer_planes_before_relaxing": "Sb, Sb at 0.3 Å, Nb at 1.0 Å, Nb at 2.1 Å", "note": "The lattice lengths are the unstrained crystal's, and the bare levels the strained film's.", "bare_work_function_eV": 4.86}, "fit": "2 cells of NbSb₂(20-1) on 4 of SrO(100), with [010] along [011], in 53.0 Å² and 92 atoms; the film is strained by −0.3% and −0.5% in the plane and +0.5% along its normal", "values": {"electron_barrier_eV": 2.37, "hole_barrier_eV": 2.41, "work_of_separation_J_per_m2": 0.58, "shortest_distance_across_A": 2.17, "interface_dipole_eV": 2.46}, "standard_errors": {}, "definitions": {"electron_barrier_eV": "The substrate's conduction edge less the Fermi level.", "hole_barrier_eV": "The Fermi level less the substrate's valence edge.", "work_of_separation_J_per_m2": "The energy to part the interface into two relaxed slabs, with the film still strained.", "shortest_distance_across_A": "The shortest distance between an atom of the substrate and one of the film.", "interface_dipole_eV": "How far joining raises the film's levels against the substrate's, from where a common vacuum level puts them."}, "search": ["the learned potential PET-MAD, with D3's dispersion, relaxed 32 placings, and has a work of separation of 0.68 J/m² for this one", "SrO ends, before relaxing and in one cell of its face, in SrO, SrO at 2.6 Å", "NbSb₂ ends, before relaxing and in one cell of its face, in Sb, Sb at 0.3 Å, Nb at 1.0 Å, Nb at 2.1 Å"], "other_endings": [], "bonding": "shortest distance across 2.17 Å (Sb–O, the film's atom first); contacts within 1.17 times their covalent radii and 0.7 Å of both atoms' shortest: Sb–O 1.9 per nm² at 2.17 Å, Sb–Sr 11.3 per nm² at 3.32–3.86 Å, Nb–Sr 1.9 per nm² at 3.76 Å", "structure": {"cell_A": [[3.641, 0.0, 0.0], [0.0, 14.563, 0.0], [0.0, 0.0, 44.8]], "symbols": "Sr O Sr O Sr O Sr O Sr O Sr O Sr O Sr O Sr O Sr O Sr O Sr O Sr O Sr O Sr O Sr O Sr O Sr O Sr O Sr O Sr O Sr O Sr O Sr O Sr O Sr O Sr O Sr O Sb Sb Nb Nb Sb Sb Sb Sb Nb Nb Sb Sb Sb Sb Nb Nb Sb Sb Sb Sb Nb Nb Sb Sb Sb Sb Nb Nb Sb Sb Sb Sb Nb Nb Sb Sb", "substrate_atoms": 56, "positions_from_the_learned_potential_A": [[3.64, 0.0, 6.61], [1.82, 1.82, 6.68], [1.82, 1.82, 9.16], [3.64, 0.0, 9.16], [0.0, 0.0, 11.74], [1.82, 1.82, 11.74], [1.82, 1.82, 14.32], [0.0, 0.0, 14.32], [0.0, 0.0, 16.89], [1.82, 1.82, 16.89], [1.82, 1.83, 19.48], [0.01, 14.55, 19.46], [0.01, 0.02, 22.08], [1.83, 1.81, 21.9], [3.64, 3.64, 6.61], [1.82, 5.46, 6.68], [1.82, 5.46, 9.16], [3.64, 3.64, 9.16], [-0.0, 3.64, 11.74], [1.82, 5.46, 11.74], [1.82, 5.46, 14.32], [-0.0, 3.64, 14.32], [-0.0, 3.64, 16.89], [1.82, 5.46, 16.89], [1.83, 5.45, 19.47], [0.01, 3.64, 19.44], [0.01, 3.65, 22.1], [1.83, 5.46, 21.88], [3.64, 7.28, 6.61], [1.82, 9.1, 6.68], [1.82, 9.1, 9.16], [3.64, 7.28, 9.16], [-0.0, 7.28, 11.74], [1.82, 9.1, 11.74], [1.82, 9.1, 14.32], [-0.0, 7.28, 14.32], [-0.0, 7.28, 16.89], [1.82, 9.1, 16.89], [1.82, 9.11, 19.5], [0.01, 7.3, 19.46], [0.0, 7.26, 22.04], [1.83, 9.12, 21.99], [3.64, 10.92, 6.61], [1.82, 12.74, 6.68], [1.82, 12.74, 9.16], [3.64, 10.92, 9.16], [-0.0, 10.92, 11.74], [1.82, 12.74, 11.74], [1.82, 12.74, 14.32], [-0.0, 10.92, 14.32], [-0.0, 10.92, 16.89], [1.82, 12.74, 16.89], [1.82, 12.75, 19.49], [0.0, 10.91, 19.48], [0.01, 10.93, 22.12], [1.83, 12.73, 21.92], [0.02, 5.95, 38.19], [0.03, 10.05, 37.93], [1.84, 7.95, 37.11], [0.03, 12.34, 36.01], [1.85, 10.25, 35.46], [0.02, 7.12, 35.07], [1.85, 5.22, 33.1], [1.85, 9.39, 32.77], [0.03, 7.3, 32.14], [1.85, 11.65, 30.97], [0.03, 9.56, 30.34], [1.85, 6.44, 30.02], [1.85, 11.83, 28.05], [0.02, 8.69, 27.63], [1.84, 6.61, 27.09], [0.02, 10.99, 26.02], [1.84, 8.96, 25.08], [0.02, 5.65, 25.02], [1.84, 13.23, 38.19], [1.85, 2.77, 37.93], [0.02, 0.67, 37.11], [1.85, 5.06, 36.01], [0.03, 2.97, 35.46], [1.85, 14.41, 35.07], [0.03, 12.5, 33.1], [0.03, 2.11, 32.77], [1.85, 0.01, 32.14], [0.03, 4.37, 30.97], [1.85, 2.28, 30.34], [0.03, 13.72, 30.02], [0.02, 4.55, 28.1], [1.84, 1.38, 27.66], [0.02, 13.88, 27.06], [1.84, 3.72, 26.09], [0.02, 1.68, 25.21], [1.84, 12.9, 24.94]], "relaxed_positions_A": [[3.64, 0.0, 6.61], [1.82, 1.82, 6.68], [1.82, 1.82, 9.16], [3.64, 0.0, 9.16], [0.0, 0.0, 11.74], [1.82, 1.82, 11.74], [1.82, 1.82, 14.32], [0.0, 0.0, 14.32], [0.0, 0.0, 16.89], [1.82, 1.82, 16.89], [1.82, 1.83, 19.44], [0.0, 14.54, 19.45], [0.0, 0.08, 22.05], [1.82, 1.84, 21.83], [3.64, 3.64, 6.61], [1.82, 5.46, 6.68], [1.82, 5.46, 9.16], [3.64, 3.64, 9.16], [0.0, 3.64, 11.74], [1.82, 5.46, 11.74], [1.82, 5.46, 14.32], [0.0, 3.64, 14.32], [0.0, 3.64, 16.89], [1.82, 5.46, 16.89], [1.82, 5.44, 19.44], [0.0, 3.66, 19.44], [0.0, 3.61, 22.04], [1.82, 5.49, 21.83], [3.64, 7.28, 6.61], [1.82, 9.1, 6.68], [1.82, 9.1, 9.16], [3.64, 7.28, 9.16], [0.0, 7.28, 11.74], [1.82, 9.1, 11.74], [1.82, 9.1, 14.32], [0.0, 7.28, 14.32], [0.0, 7.28, 16.89], [1.82, 9.1, 16.89], [1.82, 9.11, 19.48], [0.0, 7.36, 19.53], [0.0, 7.14, 22.08], [1.83, 9.11, 22.51], [3.64, 10.92, 6.61], [1.82, 12.74, 6.68], [1.82, 12.74, 9.16], [3.64, 10.92, 9.16], [0.0, 10.92, 11.74], [1.82, 12.74, 11.74], [1.82, 12.74, 14.32], [0.0, 10.92, 14.32], [0.0, 10.92, 16.89], [1.82, 12.74, 16.89], [1.82, 12.77, 19.47], [0.0, 10.86, 19.57], [0.0, 11.09, 22.17], [1.82, 12.74, 21.88], [0.0, 5.85, 38.2], [0.01, 9.95, 37.95], [1.83, 7.85, 37.13], [0.01, 12.24, 36.02], [1.83, 10.15, 35.47], [0.01, 7.02, 35.09], [1.83, 5.12, 33.11], [1.83, 9.29, 32.79], [0.01, 7.19, 32.15], [1.83, 11.55, 30.99], [0.01, 9.46, 30.35], [1.83, 6.34, 30.03], [1.83, 11.73, 28.03], [0.01, 8.64, 27.55], [1.83, 6.54, 27.06], [0.01, 10.92, 25.93], [1.83, 9.02, 24.68], [0.01, 5.63, 25.04], [1.82, 13.13, 38.2], [1.83, 2.67, 37.95], [0.01, 0.56, 37.13], [1.83, 4.95, 36.02], [0.01, 2.87, 35.47], [1.83, 14.3, 35.09], [0.01, 12.4, 33.11], [0.01, 2.01, 32.79], [1.83, -0.09, 32.15], [0.01, 4.27, 30.99], [1.83, 2.17, 30.35], [0.01, 13.62, 30.03], [0.01, 4.48, 28.08], [1.83, 1.33, 27.66], [0.01, 13.81, 27.1], [1.83, 3.64, 26.03], [0.01, 1.61, 25.18], [1.83, 12.9, 25.04]], "largest_force_eV_per_A": 0.01}, "notes_on_the_results": {"warnings": ["NbSb₂ has few states at its Fermi level, which its faces, strain or doping can therefore move, and it's calculated without spin–orbit coupling."]}, "run_times": ["structure search with the learned potential PET-MAD and D3 (92 atoms): 86 s on 16 vCPUs (AMD EPYC).", "r²SCAN+rVV10 potentials and edges of a bulk crystal in our DFT code (2 atoms): 6 s on 16 vCPUs (Intel Xeon).", "HSE06 band edges of a bulk crystal in our DFT code (2 atoms): 6 s on 16 vCPUs (Intel Xeon).", "r²SCAN+rVV10 relaxation of a slab in our DFT code, 3 runs (36 to 92 atoms): 67 to 1,290 s each on 16 vCPUs (Intel Xeon).", "r²SCAN+rVV10 single point of a slab in our DFT code (92 atoms): 326 s on 60 vCPUs (AMD EPYC).", "r²SCAN+rVV10 single point of a slab in our DFT code, 2 runs (36 to 56 atoms): 166 to 283 s each on 16 vCPUs (Intel Xeon)."]}